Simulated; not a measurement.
{"reaction": "SiF2(CH3)2 + HF → SiF3CH3 + CH4", "what": "Protolysis in the gas: the F of HF takes the place of CH3 on Si, and that leaves with its H.", "about": "One reaction of two uncharged molecules in the gas. The first is a precursor for atomic layer or chemical vapour deposition, a fragment of one or the product of its earlier exchanges, and the other a co-reactant, etchant, by-product or radical that it may meet. Such reactions run where doses overlap, and are only analogues of those on a surface. The reaction was listed by rule, so the same pair may react faster in another way, and its molecules may never have been made. Each is taken as a monomer, though some, such as BH3 and many of Al's, dimerise. Formulas show which atoms are joined, and no multiple bonds.", "method": {"program": "PySCF 2.15.1, in Gaussian basis sets with density fitting. Elements beyond Kr have scalar-relativistic core potentials, and lighter ones no relativity.", "search": "The learned potential OrbMol-v2 searched each molecule's shapes, conformers and spins. It sought the path from random guesses with the bonds half made, and by drawing the free molecules together, and followed each saddle down on both sides. Isomers of one complex are taken to interconvert freely.", "structures": "The lowest few forms of each molecule and the lowest path's saddles were relaxed in ωB97X-D3(BJ), in def2-TZVP with def2-SVP on C and H. So were that path's intermediates, and the reactants' complex and the deepest one where the potential binds them by over 34 kJ/mol, in one whole spin. That functional also gave the harmonic vibrations (by finite differences), the dipoles, the Mayer bond orders and the Hirshfeld charges, whose free atoms are spherical, spin-restricted Hartree–Fock ones.", "energies": "Single points on those structures in def2-TZVPD, with no counterpoise correction. ωB97M-V is the main method, and each molecule has the spin that is lowest in it. Open shells are unrestricted, and so is a singlet saddle, pair's complex or molecule with a partly filled d shell, where ωB97X-D3(BJ) finds that lower. Those states were tested for stability only in that functional, from which the others start. The d⁰ molecules of Cr, Ru and Os were tested too, unless a doubt says otherwise, but are taken as open shells only where all four functionals prefer that by 8 kJ/mol or more, since exact exchange favours it. Other singlet molecules are restricted and untested. r²SCAN has no exact exchange, and usually puts barriers too low. Spin–orbit coupling is left out, but for the levels of free O, OH and halogen atoms, which are from separate first-order PBE0 runs in our DFT code.", "CCSD(T)": "On restricted Hartree–Fock orbitals with a frozen core, in def2-TZVPP, plus MP2's change on going to def2-QZVPP. It isn't extrapolated to a complete basis. Transition metals' outer s and p shells, and the d shells of Ga to Br and In to I, are correlated in these valence bases with no counterpoise correction, which overbinds their saddles and complexes (by up to 26 kJ/mol, or 39%, in a few tests in MP2).", "thermal_terms": "Ideal gases at 1 bar, of rigid rotors with unscaled harmonic vibrations, each in one conformer. The entropy of modes under about 100 cm⁻¹ is damped by Grimme's formula. All the methods share these terms.", "rates": "Transition-state theory from the free reactants over each saddle, with Eckart's tunnelling. That is in series with their meeting, as hard spheres 5 Å across, and with the products' parting, by detailed balance with such a meeting (or for a single product, with its falling apart at kT/h). They're forward rates, in the limit of high pressure, with any complex in a steady state. An error of 10 kJ/mol changes one eightfold at 300 °C. The shared entropies' error can be tenfold too, and isn't in the spread."}, "known_errors": ["Against measurements on small molecules, ωB97M-V missed three of our five marks. Its reaction enthalpies are off by 7 kJ/mol on average (8%) in 27 cases with no transition metal, which passed, and by 20 (24%) in 14 with one, which missed. Its 16 rates of abstraction are off threefold on average, which passed. Its 12 other rates are off twentyfold, and their changes between like cases by 106%, which missed. The worst are its only two of transition metals: Ti(NMe2)4 with NH3 is ten million times too slow, for no known reason, and Fe(CO)4 with H2, which changes spin, 20,000 times too fast. Its 20 activation energies are off by 7 kJ/mol (42%), which missed. In that order CCSD(T), which lacks that Ti case, is off by 6%, 16%, elevenfold, eightfold and 21%. Four more cases have no calculated rate. Nearly all the rates are of silanes and germanes, and none is of Mo, W, Ru, Rh or Ir, nor of an exchange between centres, a silylation, an addition to an oxo or a transfer of O.", "In 47 random cases with a rate, most of them small, a separate search from other random starts gave one over ten times higher in 1 (2%), by 300,000 times, and over ten times lower in 2.", "DFT refines only the potential's lowest saddle for a stage, unless that fails. "], "molecules": {"SiF2(CH3)2": {"spin": "singlet", "reacting_bonds": ["Si–C 1.85 Å, order 1.15"], "charges_e": ["Si +0.52"], "dipole_D": 2.43, "symmetry_number": 2}, "HF": {"spin": "singlet", "reacting_bonds": ["H–F 0.93 Å, order 0.97"], "dipole_D": 1.9, "symmetry_number": 1}, "SiF3CH3": {"spin": "singlet", "reacting_bonds": ["Si–F 1.58 Å, order 1.15"], "charges_e": ["Si +0.59"], "dipole_D": 2.43, "symmetry_number": 3}, "CH4": {"spin": "singlet", "reacting_bonds": ["H–C 1.10 Å, order 1.00"], "dipole_D": 0.0, "symmetry_number": 12}}, "reaction_enthalpy_at_298_K_kJ_mol": {"ωB97M-V": -148.8, "PW6B95-D3(BJ)": -151.7, "PBE0-D3(BJ)": -141.6, "r²SCAN-D4": -155.0, "CCSD(T)": -151.9, "range": "13.4 kJ/mol, 9% of their mean size", "signs": "agree"}, "of_which_zero_point_kJ_mol": 4.6, "reaction_entropy_at_298_K_J_mol_K": -9.3, "ωB97M-V_reaction_free_energy_at_1_bar_kJ_mol": {"100 °C": -145.3, "200 °C": -144.0, "300 °C": -142.5, "400 °C": -140.8}, "paths": [{"whole_spin": "singlet", "tries": 192, "path": "The lowest found. A lower one may exist.", "stages": [{"saddle_between": "the reactants' complex and the products' complex, by descents in DFT", "imaginary_mode_cm-1": "929i", "enthalpy_over_the_free_reactants_at_298_K_kJ_mol": {"ωB97M-V": 130.2, "PW6B95-D3(BJ)": 129.6, "PBE0-D3(BJ)": 125.6, "r²SCAN-D4": 112.7, "CCSD(T)": 145.6, "range": "32.9 kJ/mol, 26% of their mean size", "signs": "agree"}, "of_which_zero_point_kJ_mol": 0.8, "entropy_at_298_K_J_mol_K": -143.8, "parting": ["Si–C 2.08 Å, order 0.71", "H–F 1.21 Å, order 0.36"], "forming": ["Si–F 1.93 Å, order 0.56", "H–C 1.32 Å, order 0.46"], "other_bonds_between_the_two": ["Si–H 1.80 Å, order 0.15"], "charge_on_the_first_reactants_atoms_e": 0.08, "structure_Å": "C 0.00 0.00 0.00; H -0.22 -1.03 -0.34; H 0.65 0.48 -0.75; H -0.96 0.54 0.07; Si 0.82 -0.06 1.65; C 1.22 -1.84 2.65; H 2.05 -1.47 3.26; H 1.59 -2.42 1.80; H 0.64 -2.54 3.29; F 2.39 -0.07 1.22; F 0.86 1.23 2.59; F -0.87 -0.51 2.45; H 0.02 -1.29 2.68"}]}], "rates": {"°C": [100, 200, 300, 400], "log10_rate_constant_cm3_per_molecule_and_s": {"ωB97M-V": [-31.9, -28.0, -25.4, -23.6], "PW6B95-D3(BJ)": [-31.8, -27.9, -25.4, -23.5], "PBE0-D3(BJ)": [-31.3, -27.5, -25.0, -23.2], "r²SCAN-D4": [-29.5, -26.1, -23.8, -22.2], "CCSD(T)": [-34.1, -29.7, -26.8, -24.8], "range": [4.6, 3.6, 3.0, 2.6]}, "ωB97M-V_log10_chance_per_collision": [-22.6, -18.8, -16.2, -14.4], "ωB97M-V_limited_at_300_°C_by": "a saddle", "ωB97M-V_tunnelling_factor_at_the_highest_saddle": [1.8, 1.4, 1.3, 1.2]}, "run_times": ["search over shapes, conformers and spins, with the learned potential OrbMol-v2, 4 runs (2 to 11 atoms): 9 to 20 s each on 4 vCPUs (AMD EPYC, Intel Xeon).", "ωB97X-D3(BJ) relaxations and vibrations, and single points in four functionals, in PySCF, 2 runs (8 to 11 atoms): 91 to 146 s each on 8 vCPUs (AMD EPYC).", "ωB97X-D3(BJ) relaxations and vibrations, and single points in four functionals, in PySCF, 2 runs (2 to 5 atoms): 10 to 15 s each on 4 vCPUs (AMD EPYC).", "search for a reaction's path, with the learned potential OrbMol-v2, 2 runs (13 atoms): 153 to 431 s each on 16 vCPUs (AMD EPYC, Intel Xeon).", "ωB97X-D3(BJ) saddle search and vibrations, and single points in four functionals, in PySCF (13 atoms): 780 s on 8 vCPUs (AMD EPYC).", "CCSD(T) in a triple-zeta basis, and MP2 in that and a quadruple-zeta one, in PySCF (13 atoms): 1,092 s on 16 vCPUs (Intel Xeon).", "CCSD(T) in a triple-zeta basis, and MP2 in that and a quadruple-zeta one, in PySCF, 2 runs (8 to 11 atoms): 253 to 547 s each on 8 vCPUs (AMD EPYC).", "CCSD(T) in a triple-zeta basis, and MP2 in that and a quadruple-zeta one, in PySCF, 2 runs (2 to 5 atoms): 4 to 7 s each on 4 vCPUs (AMD EPYC)."]}